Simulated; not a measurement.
{"formula": "BiCuS", "space_group": "Pnma", "property": "plasma frequency and Fermi velocity", "method": {"name": "r²SCAN", "program": "The DFT code and BoltzTraP2 26.3.1", "known_error": "In our tests on 28 metals, its plasma frequencies missed the measured ones by 13% in the median and were mostly too high, most of all in the magnets Fe and FeSn, at 1.7 and 2.6 times the measured."}, "notes": ["BoltzTraP2 interpolated the bands from 2208 irreducible k-points. The sums over the Fermi surface are at 300 K, without spin–orbit coupling. The plasma frequency is Drude's, unscreened. All electrons are taken to have one mean free path λ, which isn't calculated. Correlations that make electrons heavier are left out.", "The remaining notes are on the crystal's structure and ground state.", "r²SCAN puts Cu's and Ag's filled d levels too high, so such a compound's gap is typically 0.6 to 1.1 eV too narrow, and can close."], "caution": "Some of these results are doubtful; see the notes after them.", "values": {"plasma_frequency_eV": 0.3, "rms_fermi_velocity_1e5_m_per_s": 2.04, "resistivity_times_mean_free_path_1e-16_ohm_m2": null, "lowest_plasma_frequency_eV": 0.22, "highest_plasma_frequency_eV": 0.36, "resistivity_times_mean_free_path_along_best_axis_1e-16_ohm_m2": 858, "resistivity_times_mean_free_path_along_worst_axis_1e-16_ohm_m2": null}, "structure": {"cell": {"a": 12.046, "b": 4.061, "c": 5.859}, "sites": [["Bi", "4c", 0.0172, 0.25, 0.1885], ["Cu", "4c", 0.2126, 0.25, 0.4924], ["S", "4c", 0.3103, 0.25, 0.1626]], "relaxed_in": "r²SCAN", "starting_structure": "a guess, made by putting other elements into another crystal's structure, and relaxing or resizing it with learned potentials"}, "ground_state": {"method": "r²SCAN", "program": "dft", "energy_above_hull_meV_per_atom": 75, "magnetic_order": "none"}, "notes_on_the_results": {"notes": ["The plasma frequency is 0.36 eV along b, 0.29 along c and 0.22 along a, with a root mean square of 0.30. On their own k-mesh, these sums have 0.019 states per eV and atom at the Fermi level.", "The resistivity times λ is 858 × 10⁻¹⁶ Ω m² along b, 1200 along c and 2000 along a, with a harmonic mean of 1200. A product of over 999 isn't given as a value, since it is only rough, and the k-mesh's noise can make it far too low.", "In this method it has few carriers, whose number rests on a slight overlap of the bands, so these figures are only rough.", "The remaining notes are on the crystal's structure and ground state.", "Spin–orbit coupling takes the ground state's density of states at the Fermi level from 0.03 to 0.08 per eV per atom."]}, "run_times": {"this_property": ["r²SCAN single point with band energies, 11 runs (12 atoms, 180 k-points): from 11 s (bands at 56 k-points) to 34 s (bands at 736 k-points) on 16 vCPUs (AMD EPYC), summing to 4.5 min.", "BoltzTraP2, band interpolation and Boltzmann transport, 5 runs (12 atoms): from 3 s (5 bands, 56 irreducible k-points) to 36 s (7 bands, 2,208 irreducible k-points) on 4 vCPUs (AMD EPYC), summing to 53 s.", "Together these used 75 vCPU-minutes."]}}